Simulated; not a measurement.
{"series": "Selective deposition: Ru(EtCp)(NC₄H₄) [(ethylcyclopentadienyl)(pyrrolyl)ruthenium] on a layer of each inhibitor on bare Cu(111)", "what_changes": "the inhibitor", "about": "These values are gathered from the members' own records, and the series may have further members that aren't given here. A pair of members is compared in the methods that have both. The methods disagree on it if two put it in opposite orders, each by more than any stated margin, and it's otherwise too close to tell if one is within that margin. Signs are counted likewise. A percentage is null where the mean size is within the margin. Agreement between methods doesn't show that they're right.", "quantities": [{"quantity": "the whole precursor's adsorption energy on the full layer, in eV", "methods_and_checks": ["Plane-wave PAW DFT on slabs in the DFT code. Learned potentials proposed the structures, r²SCAN+rVV10 converged them, and any other method is a single point on those. Energies have no zero-point terms. Each member has the fastest of its searched reactions, by transition-state theory at 250 °C and 10 Pa, so the sort can change along the series. A product can fall back until its by-product leaves, or until a further step uses it up, which is assumed to take a second. An H atom that splits off an arriving molecule on a metal is assumed not to return. The layer is one packing in a small periodic cell, on an ideal slab, and a missing molecule repeats in every cell. A real layer has a range of gaps, and boundaries and dirt, and can spread aside to make room. A co-reactant can also change it, as by hydrolysing a silane's remaining ligands. So these numbers don't say whether a real film grows. No barrier in a layer has been checked against a measurement. Forty cases on layers were searched again, from another seed and with twice the effort. In r²SCAN+rVV10, 76 bound states moved by 0.06 eV on average (5% of the binding), and three were lower by 0.2 to 0.9 eV. 126 reactions' tops moved by 0.15 eV (13% of their mean distance from the gas's level): 12 were lower by 0.2 to 1.3 eV, and 14 higher by 0.2 to 1.0. So the fastest rate at 250 °C moved over a hundredfold on 17 of 75 faces. Both searches share their potentials and their rules for sites, and can miss the same path. These are calculated steps on ideal slabs, and no forecast of whether or where a film grows, even where the methods agree. A rule that we built on such steps called 22 of 50 published cases of selective deposition rightly (44%), where always saying “no selectivity” gets 25."], "members": [{"member": "BuSH [butanethiol]", "r²SCAN+rVV10": -0.39, "rev-vdW-DF2": -0.37, "optB88-vdW": -0.57}, {"member": "aniline", "r²SCAN+rVV10": -0.52, "rev-vdW-DF2": -0.46, "optB88-vdW": -0.67}], "agreement": {"margin": 0.1, "all methods": {"on_each_member's_sign": {"agree": 2, "disagree": 0}, "on_each_pair's_order": {"agree": 0, "disagree": 0, "too_close_to_tell": 1}}, "rev-vdW-DF2 against r²SCAN+rVV10": {"on_each_member's_sign": {"agree": 2, "disagree": 0}, "on_each_pair's_order": {"agree": 0, "disagree": 0, "too_close_to_tell": 1}, "mean_difference": 0.04, "mean_absolute_difference_as_percent_of_the_mean_size": 8.8, "mean_absolute_difference_in_changes_between_members_as_percent_of_their_mean_size": 30.8}, "optB88-vdW against r²SCAN+rVV10": {"on_each_member's_sign": {"agree": 2, "disagree": 0}, "on_each_pair's_order": {"agree": 0, "disagree": 0, "too_close_to_tell": 1}, "mean_difference": -0.165, "mean_absolute_difference_as_percent_of_the_mean_size": 36.3, "mean_absolute_difference_in_changes_between_members_as_percent_of_their_mean_size": 23.1}}}, {"quantity": "the whole precursor's adsorption energy on the layer with one molecule missing, in eV", "methods_and_checks": ["Plane-wave PAW DFT on slabs in the DFT code. Learned potentials proposed the structures, r²SCAN+rVV10 converged them, and any other method is a single point on those. Energies have no zero-point terms. Each member has the fastest of its searched reactions, by transition-state theory at 250 °C and 10 Pa, so the sort can change along the series. A product can fall back until its by-product leaves, or until a further step uses it up, which is assumed to take a second. An H atom that splits off an arriving molecule on a metal is assumed not to return. The layer is one packing in a small periodic cell, on an ideal slab, and a missing molecule repeats in every cell. A real layer has a range of gaps, and boundaries and dirt, and can spread aside to make room. A co-reactant can also change it, as by hydrolysing a silane's remaining ligands. So these numbers don't say whether a real film grows. No barrier in a layer has been checked against a measurement. Forty cases on layers were searched again, from another seed and with twice the effort. In r²SCAN+rVV10, 76 bound states moved by 0.06 eV on average (5% of the binding), and three were lower by 0.2 to 0.9 eV. 126 reactions' tops moved by 0.15 eV (13% of their mean distance from the gas's level): 12 were lower by 0.2 to 1.3 eV, and 14 higher by 0.2 to 1.0. So the fastest rate at 250 °C moved over a hundredfold on 17 of 75 faces. Both searches share their potentials and their rules for sites, and can miss the same path. These are calculated steps on ideal slabs, and no forecast of whether or where a film grows, even where the methods agree. A rule that we built on such steps called 22 of 50 published cases of selective deposition rightly (44%), where always saying “no selectivity” gets 25."], "members": [{"member": "BuSH [butanethiol]", "r²SCAN+rVV10": -0.62, "rev-vdW-DF2": -0.54, "optB88-vdW": -0.86}, {"member": "aniline", "r²SCAN+rVV10": -0.6, "rev-vdW-DF2": -0.53, "optB88-vdW": -0.77}], "agreement": {"margin": 0.1, "all methods": {"on_each_member's_sign": {"agree": 2, "disagree": 0}, "on_each_pair's_order": {"agree": 0, "disagree": 0, "too_close_to_tell": 1}}, "rev-vdW-DF2 against r²SCAN+rVV10": {"on_each_member's_sign": {"agree": 2, "disagree": 0}, "on_each_pair's_order": {"agree": 0, "disagree": 0, "too_close_to_tell": 1}, "mean_difference": 0.075, "mean_absolute_difference_as_percent_of_the_mean_size": 12.3, "mean_absolute_difference_in_changes_between_members_as_percent_of_their_mean_size": null}, "optB88-vdW against r²SCAN+rVV10": {"on_each_member's_sign": {"agree": 2, "disagree": 0}, "on_each_pair's_order": {"agree": 0, "disagree": 0, "too_close_to_tell": 1}, "mean_difference": -0.205, "mean_absolute_difference_as_percent_of_the_mean_size": 33.6, "mean_absolute_difference_in_changes_between_members_as_percent_of_their_mean_size": null}}}, {"quantity": "the energy of the fastest reaction's top on the layer with one molecule missing, from the reactants, in eV", "methods_and_checks": ["Plane-wave PAW DFT on slabs in the DFT code. Learned potentials proposed the structures, r²SCAN+rVV10 converged them, and any other method is a single point on those. Energies have no zero-point terms. Each member has the fastest of its searched reactions, by transition-state theory at 250 °C and 10 Pa, so the sort can change along the series. A product can fall back until its by-product leaves, or until a further step uses it up, which is assumed to take a second. An H atom that splits off an arriving molecule on a metal is assumed not to return. The layer is one packing in a small periodic cell, on an ideal slab, and a missing molecule repeats in every cell. A real layer has a range of gaps, and boundaries and dirt, and can spread aside to make room. A co-reactant can also change it, as by hydrolysing a silane's remaining ligands. So these numbers don't say whether a real film grows. No barrier in a layer has been checked against a measurement. Forty cases on layers were searched again, from another seed and with twice the effort. In r²SCAN+rVV10, 76 bound states moved by 0.06 eV on average (5% of the binding), and three were lower by 0.2 to 0.9 eV. 126 reactions' tops moved by 0.15 eV (13% of their mean distance from the gas's level): 12 were lower by 0.2 to 1.3 eV, and 14 higher by 0.2 to 1.0. So the fastest rate at 250 °C moved over a hundredfold on 17 of 75 faces. Both searches share their potentials and their rules for sites, and can miss the same path. These are calculated steps on ideal slabs, and no forecast of whether or where a film grows, even where the methods agree. A rule that we built on such steps called 22 of 50 published cases of selective deposition rightly (44%), where always saying “no selectivity” gets 25."], "members": [{"member": "BuSH [butanethiol]", "note": "[C₄H₉S]* + Ru(EtCp)(NC₄H₄) → EtCp* + [C₄H₉S]Ru(NC₄H₄), where the inhibitor's group is in square brackets. Somewhere on its path other bonds changed too, or an inhibitor was pushed up.", "r²SCAN+rVV10": 2.02, "rev-vdW-DF2": 2.07, "optB88-vdW": 1.66}, {"member": "aniline", "note": "Ru(EtCp)(NC₄H₄) → C₁₁H₁₂NRu* + H*, by C–H scission.", "rev-vdW-DF2": 2.02, "optB88-vdW": 1.73}]}]}